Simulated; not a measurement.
{"subject": "a clean grain boundary", "material": "HfN (rock salt)", "boundary": "Σ3 (22-1)/(001)[1-10] asymmetric tilt boundary", "method": "Plane-wave PAW DFT in our DFT code, at 0 K, without vibrations or spin–orbit coupling. The cell is a periodic bicrystal of 156 atoms, with two equivalent boundaries about 15 Å apart. r²SCAN relaxed its atoms (to 0.01 eV/Å, from a shaken start in place of the program's test for saddles) and its third vector, with the other two held at r²SCAN's bulk lattice. The boundary's energy is the bicrystal's excess over the perfect crystal, on the same k-points in the plane. The work of separation is the energy to part one boundary into two faces in the same repeat, so it has no plastic work and no larger reconstruction. The faces are as the cut leaves them, and may keep part of the boundary. They may also be rough, or rebuild within that repeat as they relax. r²SCAN relaxed the faces on a coarser mesh, and their energy is on the bicrystal's. The values in PBEsol and RPBE are single points on r²SCAN's structures, scaled evenly to each method's own bulk volume. The bicrystal's mesh has 64 k-points, a Gaussian smearing of 0.15 eV is extrapolated to none, and the smooth cutoff's middle is 510 eV in r²SCAN, 480 eV in PBEsol and 480 eV in RPBE. The search for lower electronic states was on for these energies.", "search": "Potentials only proposed the structures. 1,352 trials, many with annealing, varied the grains' slide and the boundary's number of atoms, in repeats of up to 2 coincidence cells, at the crystal's own composition. Most ran on the learned potential NEP89, and the learned potential PET-MAD ranked the best. The first two searches, which were independent, ended on the same energy. r²SCAN relaxed 5 candidates, and this is the lowest that ended soundly, or the simplest within 0.003 J/m² plus 0.7% of it. The cut is the weakest that the potential found in 332 trials. It tried flat and wavy cuts, and others from annealing which side each atom goes to, on a fitted count of broken bonds.", "lab_check": "Our energies of conducting compounds' boundaries have no lab check, as we found no usable measurement.", "our_tests": "These are of samples from all our crystals. Of 62 boundaries searched again, about three times as long and from other seeds, 4 fell by 3 to 5% in energy and no other by over 1%. In 30, grains 1.7 times as thick changed the energy by 1.3% on average (at most 6.5%), and the excess volume by 0.03 Å (10% of its mean). Relaxing 13 again, with no symmetry and the program's own tolerances and test for saddles, left 12 within 0.5%, while one grain of the other transformed. On six, VASP's r²SCAN was within 3% of our DFT code's in the work of separation, and in the energy within 4%, or 0.003 J/m² for a twin of 0.02.", "doubts": ["Its work of separation is an upper bound, as a larger repeat or a further search may find a weaker cut.", "Some of these results are doubtful; see the notes after them."], "geometry": {"disorientation_deg": 60, "lower_grain's_directions": {"x": "[1-10]", "y": "[-1-1-4]"}, "r²SCAN_lattice_constants_A": [4.525, 4.525, 4.525], "in_series": ["the misorientation of the (111) twin, on other planes through [1-10], at 54.7° (the plane's inclination to (111))"]}, "boundary_energy_J_m2": {"r²SCAN": 1.296, "PBEsol": 1.753, "RPBE": 1.149}, "work_of_separation_J_m2": {"r²SCAN": 3.02, "PBEsol": 3.13, "RPBE": 2.27}, "agreement": "The methods agree on the sign of the boundary's energy, and span 47% of r²SCAN's value. The methods agree on the sign of the work of separation, and span 28% of r²SCAN's value.", "r²SCAN_plain_faces": {"about": "r²SCAN relaxed the perfect crystal's slab, 14 Å thick or more and in its smallest repeat, at the flat cut on this plane that the potential found weakest. Where the grains' planes differ, it's the mean of their two slabs. The work to those faces is the work of that cleaving less the boundary's energy.", "work_of_cleaving_the_perfect_crystal_J_m2": 4.11, "work_of_separation_to_those_faces_J_m2": 2.82}, "r²SCAN_form": {"about": "A bond joins unlike atoms within 2.83 Å, so any between like atoms go uncounted. An atom is disturbed if its nearest shells, of twelve or more atoms, lie, as a root mean square, over a tenth of the shortest bond from their places in either grain. A hole's radius is the distance from its middle to the nearest nucleus. Counts are for one boundary.", "excess_volume_A3_per_A2": 0.7, "repeat_in_coincidence_cells": 2, "repeat's_area_A2": 61.4, "the_boundary's_plane_is": "no mirror or glide plane", "disturbed_atoms_per_nm2": 55.3, "net_bonds_missing_per_nm2": 19.5, "bonds_cut_in_separation_per_nm2": 19.5, "shortest_distances_A": {"bicrystal": {"Hf–Hf": 3.09, "Hf–N": 2.1, "N–N": 2.76}, "bulk": {"Hf–Hf": 3.2, "Hf–N": 2.26, "N–N": 3.2}}, "roomiest_hole's_radius_A": {"bicrystal": 2.16, "bulk": 1.96}}, "r²SCAN_sites": {"about": "The 12 most disturbed of the boundary's unlike sites, and then the bulk's.", "columns": ["element", "height_over_the_boundary_A", "in_each_repeat", "bonds", "shortest_bond_A", "mean_bond_A", "voronoi_volume_A3", "bader_charge_e"], "rows": [["N", 0.34, 2, 4, 2.13, 2.16, 14.1, -1.84], ["Hf", 0.3, 1, 5, 2.3, 2.3, 14.2, 1.56], ["Hf", -0.99, 1, 5, 2.16, 2.24, 13.3, 2.06], ["Hf", 0.27, 1, 5, 2.17, 2.24, 13.3, 2.09], ["Hf", 0.3, 1, 5, 2.28, 2.3, 14.1, 1.52], ["N", 0.35, 2, 5, 2.1, 2.24, 13.1, -1.84], ["Hf", -0.41, 2, 4, 2.15, 2.23, 15.4, 1.58], ["N", -1.22, 2, 6, 2.18, 2.25, 11.3, -1.96], ["Hf", -1.84, 2, 5, 2.19, 2.27, 13.5, 1.55], ["N", 2.73, 1, 5, 2.18, 2.23, 13.3, -1.9], ["Hf", 2.46, 2, 6, 2.13, 2.25, 11.4, 2.23], ["N", 2.72, 1, 5, 2.18, 2.22, 13.2, -1.91], ["Hf", "bulk", null, 6, 2.26, 2.26, 11.6, 2.02], ["N", "bulk", null, 6, 2.26, 2.26, 11.6, -2.02]]}, "r²SCAN_other_forms": [{"repeat_in_coincidence_cells": 2, "boundary_energy_J_m2": 1.314, "excess_volume_A3_per_A2": 0.62}, {"repeat_in_coincidence_cells": 1, "boundary_energy_J_m2": 1.359, "excess_volume_A3_per_A2": 0.76}], "r²SCAN_structure": {"about": "The relaxed bicrystal, in Cartesian Å. One boundary lies at z = 15.41, and the other at about -1.", "cell": [[6.4, 0.0, 0.0], [3.2, 9.6, 0.0], [-1.599, -3.948, 30.82]], "atoms": ["N 4.00 6.10 0.08", "N 7.19 6.10 0.08", "Hf 7.20 8.31 0.69", "Hf 4.00 8.31 0.69", "N 2.40 3.41 0.70", "N 5.60 3.57 0.79", "Hf 2.40 5.60 1.48", "Hf 5.60 5.67 1.49", "N 3.94 0.80 1.51", "N 0.86 0.81 1.51", "Hf 7.18 2.88 2.17", "Hf 4.02 2.88 2.17", "N 8.80 7.73 2.27", "N 5.60 7.76 2.29", "Hf 5.60 0.30 2.87", "N 7.20 5.06 2.99", "N 4.00 5.06 2.99", "Hf 2.40 0.24 3.00", "N 2.40 2.41 3.72", "N 5.60 2.40 3.73", "Hf 4.00 7.22 3.76", "Hf 7.20 7.22 3.76", "N 4.03 -0.25 4.47", "N 0.78 -0.25 4.48", "Hf 5.60 4.53 4.50", "Hf 2.40 4.54 4.52", "Hf 0.81 1.86 5.24", "N 2.40 6.66 5.24", "N 5.60 6.66 5.24", "Hf 3.99 1.85 5.25", "N 4.00 3.99 5.99", "N 7.20 3.99 5.99", "Hf 8.80 8.79 6.00", "Hf 5.60 8.79 6.02", "N 5.61 1.33 6.74", "N 2.39 1.33 6.74", "Hf 7.20 6.13 6.77", "Hf 4.00 6.13 6.77", "Hf 5.60 3.47 7.49", "Hf 2.40 3.47 7.49", "N 7.21 8.27 7.53", "N 3.99 8.27 7.53", "Hf 3.99 0.81 8.25", "Hf 0.80 0.81 8.27", "N 2.40 5.61 8.27", "N 5.60 5.61 8.28", "Hf 5.61 7.75 9.01", "N 4.00 2.94 9.02", "N 7.20 2.93 9.02", "Hf 8.79 7.74 9.02", "Hf 7.20 5.06 9.75", "Hf 4.00 5.06 9.76", "N 5.62 0.25 9.79", "N 2.37 0.25 9.79", "Hf 2.40 2.38 10.50", "Hf 5.60 2.38 10.51", "N 4.00 7.20 10.53", "N 7.20 7.19 10.54", "Hf 4.00 -0.24 11.26", "N 5.60 4.53 11.27", "N 2.40 4.54 11.27", "Hf 0.80 -0.30 11.39", "N 4.00 1.84 11.98", "N 0.80 1.87 12.00", "Hf 5.58 6.72 12.09", "Hf 2.42 6.72 12.10", "N 5.54 -0.81 12.76", "N 2.46 -0.80 12.76", "Hf 4.00 3.93 12.77", "Hf 7.20 4.00 12.79", "N 4.00 6.03 13.47", "N 7.20 6.19 13.57", "Hf 5.60 1.29 13.57", "Hf 2.40 1.29 13.57", "N 2.41 3.50 14.19", "N 5.60 3.50 14.19", "Hf 4.00 -1.36 14.42", "Hf 5.56 5.63 15.00", "Hf 2.44 5.63 15.00", "Hf 0.80 -0.47 15.68", "Hf 7.20 2.93 15.71", "Hf 4.00 2.85 15.71", "N 2.39 -1.95 15.75", "N -0.79 -1.95 15.75", "N 2.36 1.24 15.76", "N 5.64 1.24 15.76", "Hf 5.58 1.21 17.87", "Hf 2.42 1.21 17.87", "Hf -0.83 -2.03 17.88", "Hf 2.43 -2.03 17.87", "N 0.80 -0.39 17.90", "Hf 2.40 4.47 17.98", "Hf 5.60 4.47 17.98", "N 4.00 2.81 18.01", "N 0.80 2.81 18.01", "N 4.00 -0.39 18.10", "N 7.20 6.07 18.13", "N 4.00 6.09 18.14", "N 5.60 1.21 20.23", "N 2.40 1.21 20.23", "N 2.40 4.42 20.24", "N 5.60 4.42 20.24", "N 2.40 -1.96 20.24", "N -0.80 -1.96 20.24", "Hf 0.80 -0.38 20.25", "Hf 4.00 2.81 20.26", "Hf 0.80 2.82 20.27", "Hf 4.00 -0.37 20.29", "Hf 4.00 6.02 20.32", "Hf 7.20 6.03 20.32", "N 0.80 -0.37 22.48", "N 4.00 -0.38 22.52", "Hf 5.60 4.42 22.54", "Hf 2.40 4.42 22.54", "N 0.80 2.83 22.54", "Hf 2.40 -1.97 22.54", "N 4.00 2.83 22.54", "Hf -0.80 -1.97 22.54", "Hf 5.60 1.23 22.55", "Hf 2.40 1.23 22.55", "N 4.00 6.03 22.57", "N 7.20 6.02 22.61", "Hf 0.80 -0.38 24.77", "Hf 4.00 -0.37 24.77", "Hf 4.00 6.02 24.80", "Hf 0.80 2.83 24.82", "Hf 4.00 2.84 24.82", "Hf 7.20 6.03 24.84", "N 2.40 -1.99 24.84", "N -0.80 -1.99 24.84", "N 5.60 1.23 24.85", "N 2.40 1.23 24.85", "N 5.60 4.44 24.85", "N 2.40 4.44 24.85", "N 4.00 -0.44 26.94", "N 0.80 -0.42 26.95", "N 4.00 6.04 26.99", "N 0.80 2.84 27.07", "N 4.00 2.84 27.07", "Hf 2.41 1.19 27.11", "Hf 5.60 1.19 27.11", "N 7.20 6.04 27.18", "Hf -0.77 -1.92 27.21", "Hf 2.37 -1.92 27.21", "Hf 2.42 4.44 27.22", "Hf 5.58 4.44 27.22", "N 2.36 4.41 29.32", "N 5.64 4.42 29.32", "N 2.41 -2.00 29.34", "N -0.81 -2.00 29.34", "Hf 0.80 2.72 29.38", "Hf 4.00 2.80 29.38", "Hf 4.00 -3.48 29.40", "Hf 5.56 0.02 30.08", "Hf 2.44 0.02 30.08", "Hf 0.80 -2.58 30.66"]}, "notes_on_the_results": {"doubts": ["Few or none of the search's random starts led straight to this form, so a lower one may well exist.", "On average its cut runs about 4 Å to one side of the boundary's plane, so one face may keep most or all of the boundary.", "On the final mesh the cleaved cell has a force of 0.2 eV/Å left.", "In r²SCAN the cleaved cell is spin-polarised."]}, "run_times": ["search for the boundary's low forms, on the learned potential NEP89 (in LAMMPS) and the learned potential PET-MAD, 2 runs: 750 to 811 s each on 16 vCPUs (AMD EPYC).", "r²SCAN relaxation of the bulk, in our DFT code (2 atoms): 20 s on 16 vCPUs (AMD EPYC).", "r²SCAN relaxation of one form of the boundary, with single points of it and of the perfect crystal, in our DFT code, 3 runs (72 to 78 atoms): 803 to 1,180 s each on 16 vCPUs (Intel Xeon).", "r²SCAN relaxation of one form of the boundary, with single points of it and of the perfect crystal, in our DFT code, 2 runs (152 to 156 atoms): 1,094 to 2,425 s each on 32 vCPUs (Intel Xeon).", "r²SCAN single points of the bicrystal and the perfect crystal, in our DFT code, 3 runs (72 to 156 atoms): 58 to 138 s each on one H100.", "search for the weakest cut, on the learned potential PET-MAD (156 atoms): 103 s on 16 vCPUs (AMD EPYC).", "r²SCAN relaxation and single point of the cleaved cell, in our DFT code, 3 runs (38 to 156 atoms): 79 to 428 s each on one H100.", "search for the weakest cut, by annealing on broken bonds and then on the learned potential PET-MAD (156 atoms): 301 s on 16 vCPUs (Intel Xeon).", "PBEsol relaxation of the bulk, in our DFT code (2 atoms): 17 s on 16 vCPUs (AMD EPYC).", "PBEsol single points of the bicrystal and the perfect crystal, in our DFT code (156 atoms): 72 s on one H100.", "PBEsol single point of the cleaved cell, in our DFT code (156 atoms): 94 s on one H100.", "RPBE relaxation of the bulk, in our DFT code (2 atoms): 18 s on 16 vCPUs (AMD EPYC).", "RPBE single points of the bicrystal and the perfect crystal, in our DFT code (156 atoms): 81 s on one H100.", "RPBE single point of the cleaved cell, in our DFT code (156 atoms): 95 s on one H100.", "search for the perfect crystal's weakest flat cut, on the learned potential PET-MAD (38 atoms): 43 s on 8 vCPUs (AMD EPYC).", "r²SCAN relaxation and single point of the cleaved cell, in our DFT code (14 atoms): 563 s on 8 vCPUs (Intel Xeon)."]}